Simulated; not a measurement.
{"reaction": "Mo(CO)5 + SiF(OH)(OSiH3)2 → MoH(OSiF(OSiH3)2)(CO)5", "site": "SiF(OH)(OSiH3)2 stands for a silanol beside a fluoride. The surface is silica.", "fragment": "Mo(CO)5 is a fragment of the precursor Mo(CO)6, and the cost of making it is left out.", "what": "Oxidative addition. It breaks H–O, and makes Mo–H and Mo–O.", "about": "In area-selective deposition, unwanted growth often starts at a few sites or flaws of the surface that should stay bare. This is one first reaction at such a site, of a precursor, a fragment of one, an inhibitor, a co-reactant or a by-product. The second reactant is a small molecule that stands for one site of a surface, and its other groups only cap the bonds that would go on into the solid. It's free in the gas, so it lacks the solid's stiffness, crowding and neighbouring sites, and a cap that bends round and binds can set a value or a trend. Each molecule is taken as a monomer, though some dimerise, as many of Al's do. The entropies and rates are those of two free molecules, so they don't give a chance of sticking to a surface. The reaction was listed by rule, so the same pair may react faster in another way, and its molecules may never have been made. A complex may be held by a cap, and needn't be the lowest. Formulas show which atoms were joined at the start, and no multiple bonds.", "method": {"program": "PySCF 2.15.1, in Gaussian basis sets with density fitting. Elements beyond Kr have scalar-relativistic core potentials, and lighter ones no relativity.", "search": "The learned potential OrbMol-v2 searched each molecule's shapes, conformers and spins. It sought the path from random guesses with the bonds half made, and by drawing the free molecules together, and followed each saddle down on both sides. Isomers of one complex are taken to interconvert freely.", "structures": "The lowest few forms of each molecule and the lowest path's saddles were relaxed in ωB97X-D3(BJ), in def2-TZVP with def2-SVP on C and H. So were that path's intermediates, and the reactants' complex and the deepest one where the potential binds them by over 34 kJ/mol, in one whole spin. That functional also gave the harmonic vibrations (by finite differences), the dipoles, the Mayer bond orders and the Hirshfeld charges, whose free atoms are spherical, spin-restricted Hartree–Fock ones.", "energies": "Single points on those structures in def2-TZVPD, with no counterpoise correction. ωB97M-V is the main method, and each molecule has the spin that is lowest in it. Open shells are unrestricted, and so is a singlet saddle, pair's complex or molecule with a partly filled d shell, where ωB97X-D3(BJ) finds that lower. Those states were tested for stability only in that functional, from which the others start. The d⁰ molecules of Cr, Ru and Os were tested too, unless a doubt says otherwise, but are taken as open shells only where all four functionals prefer that by 8 kJ/mol or more, since exact exchange favours it. Other singlet molecules are restricted and untested. r²SCAN has no exact exchange, and usually puts barriers too low. Spin–orbit coupling is left out, but for the levels of free O, OH and halogen atoms, which are from separate first-order PBE0 runs in our DFT code.", "thermal_terms": "Ideal gases at 1 bar, of rigid rotors with unscaled harmonic vibrations, each in one conformer. The entropy of modes under about 100 cm⁻¹ is damped by Grimme's formula. All the methods share these terms.", "rates": "Transition-state theory from the free reactants over each saddle, with Eckart's tunnelling. That is in series with their meeting, as hard spheres 5 Å across, and with the products' parting, by detailed balance with such a meeting (or for a single product, with its falling apart at kT/h). They're forward rates, in the limit of high pressure, with any complex in a steady state. An error of 10 kJ/mol changes one eightfold at 300 °C. The shared entropies' error can be tenfold too, and isn't in the spread."}, "known_errors": ["Against measurements on small molecules, ωB97M-V missed three of our five marks. Its reaction enthalpies are off by 7 kJ/mol on average (8%) in 27 cases with no transition metal, which passed, and by 20 (24%) in 14 with one, which missed. Its 16 rates of abstraction are off threefold on average, which passed. Its 12 other rates are off twentyfold, and their changes between like cases by 106%, which missed. The worst are its only two of transition metals: Ti(NMe2)4 with NH3 is ten million times too slow, for no known reason, and Fe(CO)4 with H2, which changes spin, 20,000 times too fast. Its 20 activation energies are off by 7 kJ/mol (42%), which missed. In that order CCSD(T), which lacks that Ti case, is off by 6%, 16%, elevenfold, eightfold and 21%. Four more cases have no calculated rate. Nearly all the rates are of silanes and germanes, and none is of Mo, W, Ru, Rh or Ir, nor of an exchange between centres, a silylation, an addition to an oxo or a transfer of O.", "In 47 random cases with a rate, most of them small, a separate search from other random starts gave one over ten times higher in 1 (2%), by 300,000 times, and over ten times lower in 2.", "DFT refines only the potential's lowest saddle for a stage, unless that fails. ", "No site's model was checked against a measurement on a surface. So a small difference between two sites may be chance."], "molecules": {"Mo(CO)5": {"spin": "singlet", "charges_e": ["Mo +0.27"], "dipole_D": 2.78, "symmetry_number": 4}, "SiF(OH)(OSiH3)2": {"spin": "singlet", "reacting_bonds": ["H–O 0.96 Å, order 0.93"], "dipole_D": 1.27, "symmetry_number": 1}, "MoH(OSiF(OSiH3)2)(CO)5": {"search": "This form is from a further search, which made its ligands change places. It's 34 kJ/mol under the first search's in ωB97M-V, from which the path was sought.", "spin": "singlet", "reacting_bonds": ["Mo–H 1.71 Å, order 0.69", "Mo–O 2.10 Å, order 0.60"], "charges_e": ["Mo +0.33"], "dipole_D": 2.59, "symmetry_number": 1}}, "the_parted_bond_in_the_product": "H–O 3.66 Å, order 0.00", "reaction_enthalpy_at_298_K_kJ_mol": {"ωB97M-V": -36.2, "PW6B95-D3(BJ)": -10.7, "PBE0-D3(BJ)": -7.0, "r²SCAN-D4": -12.9, "range": "29.2 kJ/mol, 175% of their mean size", "signs": "agree"}, "of_which_zero_point_kJ_mol": -4.7, "reaction_entropy_at_298_K_J_mol_K": -188.6, "ωB97M-V_reaction_free_energy_at_1_bar_kJ_mol": {"100 °C": 35.1, "200 °C": 55.1, "300 °C": 75.0, "400 °C": 94.9}, "paths": [{"whole_spin": "singlet", "tries": 336, "path": "The lowest found. A lower one may exist.", "stages": [{"saddle_between": "the reactants' complex and the product, by descents on the potential, whose saddle is like this one", "imaginary_mode_cm-1": "1197i", "enthalpy_over_the_free_reactants_at_298_K_kJ_mol": {"ωB97M-V": 62.6, "PW6B95-D3(BJ)": 70.2, "PBE0-D3(BJ)": 71.9, "r²SCAN-D4": 61.8, "range": "10.1 kJ/mol, 15% of their mean size", "signs": "agree"}, "of_which_zero_point_kJ_mol": -8.8, "entropy_at_298_K_J_mol_K": -200.7, "parting": ["H–O 1.51 Å, order 0.19"], "forming": ["Mo–H 1.72 Å, order 0.50", "Mo–O 2.21 Å, order 0.41"], "other_bonds_between_the_two": ["C–H 1.67 Å, order 0.21"], "charge_on_the_first_reactants_atoms_e": 0.32, "structure_Å": "Mo 0.00 0.00 0.00; C -1.54 -0.99 -0.88; O -2.40 -1.56 -1.36; C 0.06 -1.58 1.18; O 0.07 -2.51 1.86; C -0.32 1.65 -1.38; O -0.51 2.51 -2.09; C 1.37 -0.90 -1.29; O 2.10 -1.42 -1.98; C -1.32 0.88 1.30; O -2.11 1.34 2.00; O 1.78 1.00 0.84; H 1.14 -0.31 1.25; Si 1.58 2.30 1.75; F 2.99 3.01 1.98; O 0.96 1.96 3.21; Si 0.94 0.68 4.23; H 1.82 -0.39 3.71; H 1.40 1.11 5.57; H -0.45 0.15 4.32; O 0.61 3.38 1.02; Si -0.47 4.57 1.39; H -1.67 4.35 0.55; H 0.12 5.89 1.08; H -0.84 4.50 2.83"}], "lowest_complexes_found": [{"what": "the reactants' complex", "enthalpy_over_the_free_reactants_at_298_K_kJ_mol": {"ωB97M-V": -84.8, "PW6B95-D3(BJ)": -90.5, "PBE0-D3(BJ)": -85.7, "r²SCAN-D4": -86.2, "range": "5.7 kJ/mol, 7% of their mean size", "signs": "agree"}, "entropy_at_298_K_J_mol_K": -201.6, "parting": ["H–O 0.96 Å, order 0.91"], "forming": ["Mo–H 2.90 Å, order 0.00", "Mo–O 2.34 Å, order 0.17"], "charge_on_the_first_reactants_atoms_e": -0.1}]}], "rates": {"°C": [100, 200, 300, 400], "log10_rate_constant_cm3_per_molecule_and_s": {"ωB97M-V": [-25.3, -23.6, -22.3, -21.5], "PW6B95-D3(BJ)": [-26.4, -24.4, -23.0, -22.1], "PBE0-D3(BJ)": [-26.6, -24.6, -23.2, -22.2], "r²SCAN-D4": [-25.2, -23.5, -22.3, -21.4], "range": [1.4, 1.1, 0.9, 0.8]}, "ωB97M-V_log10_chance_per_collision": [-15.7, -14.0, -12.8, -11.9], "ωB97M-V_limited_at_300_°C_by": "a saddle", "ωB97M-V_tunnelling_factor_at_the_highest_saddle": [2.8, 1.8, 1.5, 1.3]}, "doubts": ["Some of these results are doubtful; see the notes after them."], "notes_on_the_results": {"doubts": ["The product's values are for its lowest isomer, whose new ligands are 148° apart. The path may end in a higher isomer that has them side by side, and no way between the two was sought."]}, "run_times": ["search over shapes, conformers and spins, with the learned potential OrbMol-v2, 2 runs (11 to 14 atoms): 72 to 97 s each on 4 vCPUs (AMD EPYC).", "ωB97X-D3(BJ) relaxations and vibrations, and single points in four functionals, in PySCF, 2 runs (11 to 14 atoms): 922 to 1,636 s each on 8 vCPUs (AMD EPYC).", "search over shapes, conformers and spins, with the learned potential OrbMol-v2 (25 atoms): 213 s on 16 vCPUs (AMD EPYC).", "ωB97X-D3(BJ) relaxations and vibrations, and single points in four functionals, in PySCF, 2 runs (25 atoms): 13,901 to 19,275 s each on 32 vCPUs (AMD EPYC).", "search for a reaction's path, with the learned potential OrbMol-v2, 3 runs (25 atoms): 606 to 1,130 s each on 16 vCPUs (AMD EPYC, Intel Xeon).", "ωB97X-D3(BJ) saddle search and vibrations, and single points in four functionals, in PySCF (25 atoms): 5,626 s on 32 vCPUs (Intel Xeon).", "ωB97X-D3(BJ) relaxation of a complex, its vibrations, and single points in four functionals, in PySCF (25 atoms): 7,270 s on 32 vCPUs (Intel Xeon).", "search for forms with the ligands in other places, with the learned potential OrbMol-v2 (25 atoms): 72 s on 4 vCPUs (Intel Xeon)."]}